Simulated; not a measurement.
{"property": "how strain changes a point defect's energies", "host": "β-Si3N4", "formula": "Si3N4", "defect": "Al on a site of Si paired with a vacancy of N", "symbol": "Al_Si–v_N", "method": "Plane-wave PAW DFT, in a supercell of 168 sites with one k-point away from Γ, Gaussian smearing of 0.01 eV and no symmetry, at 0 K and without vibrations, dispersion or spin–orbit coupling. Each charge starts from its own lowest site, structure and spin, which a search of many sites, rebonded shapes and random moves had found in r²SCAN and HSE06, without strain and with an older build. HSE06 relaxed the atoms to 0.005 eV/Å without strain, and to 0.01 at each strain of the series. DD-r²SCAN and r²SCAN each moved the atoms again, without strain. Each method has its own lattice and elastic constants, and its cutoff's middle is 510 eV in HSE06, 570 eV in DD-r²SCAN and 570 eV in r²SCAN. DD-r²SCAN is a dielectric-dependent global hybrid on r²SCAN, whose 24.8% of exact exchange is the inverse of r²SCAN's optical permittivity. Each relaxed cell was searched for lower electronic states, with an open shell's net spin held. A strained one starts from the unstrained structure and magnetic order, so another form may come lower under strain. Dipoles come from the stress less the perfect supercell's, averaged over the defect's own symmetry. Charged formation energies have Kumagai and Oba's correction, with r²SCAN's static permittivity and its slope in the strain. Their dipoles take the band edge's own slope, in place of the program's estimated offset.", "known_error": "Against measurements, and as a share of their mean size, HSE06 missed the volumes of 12 dopants in Si, Ge, GaAs and diamond by 20% on average, the pressure shifts of 16 levels in Si, Ge, GaAs and InP by 19%, and the traceless dipoles of 6 defects in Si and diamond by 26%, with every clear sign right. Most of those levels' shifts are largely the band's own. No other host was checked, and so no oxide or nitride.", "definitions": "Strain and stress are positive in tension. The conventional cell's a lies along x and its b in the plane of x and y, and tensors are listed as xx, yy, zz, yz, xz and xy. The elastic dipole is minus the formation energy's slope in the strain, with the atoms' chemical potentials fixed. The relaxation volume is that energy's slope in the pressure, where 1 Å³ is 6.24 meV/GPa. It's the crystal's change of volume at a fixed number of sites. An atom's listed neighbours are only its nearest, and may leave out bonds that are over about a tenth longer. So these volumes and the series leave out the new site that a vacancy's atom may take elsewhere, which its formation volume and enthalpy would include. A charged defect's values depend on where its electrons go, and have the Fermi level tied to the valence band's top unless they name the conduction band. Where a strain splits either edge, dipoles and slopes take its mean, while the series takes the highest valence state and the lowest conduction one. Under biaxial strain the crystal is a film on the named plane with a free face, and under uniaxial stress a bar along the named direction with free sides, both by linear elasticity. Slopes are for the printed orientation under each equivalent plane or direction. The series takes at each sign the one that lowers the energy most, as if the defect could turn. Each charge is oriented and turned by itself, so the difference of two charges' printed slopes needn't be a level's. The values hold only for the printed form and its copies under the host's symmetry. Any form on an unlike site or along an unlike bond wasn't strained, though it can lie close in energy and have slopes of the other sign.", "notes": ["By the search it can also take the charge -2, at which it wasn't strained.", "All the methods share a supercell and k-point that needn't have the host's symmetry. Where an unpaired electron has nearly equal orbitals to choose from, that can pick one or turn the dipole."], "host_crystal": {"space_group": "P6_3/m", "a_b_c_Å": {"HSE06": [7.598, 7.598, 2.903], "DD-r²SCAN": [7.566, 7.566, 2.892], "r²SCAN": [7.605, 7.605, 2.906]}, "volume_per_atom_Å3": {"HSE06": 10.36, "DD-r²SCAN": 10.24, "r²SCAN": 10.4}, "bulk_modulus_GPa": {"HSE06": 257, "DD-r²SCAN": 269, "r²SCAN": 254}, "elastic_constants_in_HSE06_GPa": {"C11": 439, "C12": 199, "C13": 116, "C33": 571, "C44": 109, "C66": 120}, "band_gap_eV": {"HSE06": 5.78, "DD-r²SCAN": 7.01, "r²SCAN": 4.99}, "gap_under_pressure_meV_per_GPa": {"HSE06": 13.8, "DD-r²SCAN": 14.1, "r²SCAN": 14.4}, "dipole_to_add_per_unit_charge_for_the_conduction_band_in_HSE06_eV": [-4.3, -4.3, 21.1, 0.0, 0.0, 0.0]}, "states": [{"charge": 2, "net_spin_μB": 0, "structure_in_HSE06": {"point_group_within_0.1_Å": "m", "in_words": "One Al has 3 N at 1.76 Å, and lies 0.71 Å from a site of Si, which in the perfect crystal has 4 neighbours at a mean 1.73 Å. A site of N, which in the perfect crystal has 3 neighbours at a mean 1.73 Å, is empty, with 2 Si at 2.42 Å and 1 Al at 2.44 Å from its middle. The host's other largest moves are Si by 0.69 Å and Si by 0.69 Å.", "nearest_atoms_Å": ["Al -0.97 0.73 0.00", "N -0.43 1.34 -1.56", "N -1.88 -0.78 0.00", "N -0.43 1.34 1.56", "Si 0.70 -3.14 0.00", "Si 3.19 0.24 0.00"]}, "Bader_charges_and_volumes_in_HSE06": "Al +2.48 e and 4.7 Å³; the perfect host's N -2.39 e and 15.7 Å³; the perfect host's Si +3.19 e and 3.2 Å³", "elastic_dipole_eV": {"HSE06": [16.6, 20.8, 8.2, 0.0, 0.0, 1.7], "DD-r²SCAN": [17.2, 21.3, 7.9, 0.0, 0.0, 1.8], "r²SCAN": [16.5, 20.4, 7.8, 0.0, 0.0, 1.7]}, "relaxation_volume_Å3": {"HSE06": 9.7, "DD-r²SCAN": 9.4, "r²SCAN": 9.6}, "relaxation_volume_with_the_Fermi_level_at_the_conduction_band_Å3": {"HSE06": 14.1, "DD-r²SCAN": 13.9, "r²SCAN": 14.2}, "slopes_of_the_formation_energy": {"meV_per_%_of_biaxial_strain": {"(0 0 1)": {"HSE06": -341, "DD-r²SCAN": -353, "r²SCAN": -338}}, "meV_per_%_of_strain_under_uniaxial_stress": {"[1 0 0]": {"HSE06": -68, "DD-r²SCAN": -72, "r²SCAN": -70}, "[1 1 0]": {"HSE06": -134, "DD-r²SCAN": -138, "r²SCAN": -132}, "[0 1 0]": {"HSE06": -93, "DD-r²SCAN": -95, "r²SCAN": -91}}}}, {"charge": 0, "net_spin_μB": 0, "structure_in_HSE06": {"point_group_within_0.1_Å": "m", "in_words": "One Al has 3 N at 1.80 to 1.81 Å, and lies on a site of Si, which in the perfect crystal has 4 neighbours at a mean 1.73 Å. A site of N, which in the perfect crystal has 3 neighbours at a mean 1.73 Å, is empty, with 2 Si at 1.65 to 1.67 Å and 1 Al at 1.75 Å from its middle.", "nearest_atoms_Å": ["Al -0.13 -0.86 0.00", "Si -1.16 1.90 0.00", "Si 1.66 1.54 0.00", "N -0.95 -1.33 -1.54", "N 1.56 -1.52 0.00", "N -0.95 -1.33 1.54"]}, "Bader_charges_and_volumes_in_HSE06": "Al +2.43 e and 4.5 Å³", "elastic_dipole_eV": {"HSE06": [-2.7, -1.7, 3.4, 0.0, 0.0, 1.9], "DD-r²SCAN": [-2.7, -1.5, 3.8, 0.0, 0.0, 2.0], "r²SCAN": [-2.1, -1.4, 3.7, 0.0, 0.0, 1.8]}, "relaxation_volume_Å3": {"HSE06": -0.3, "DD-r²SCAN": -0.2, "r²SCAN": -0.1}, "slopes_of_the_formation_energy": {"meV_per_%_of_biaxial_strain": {"(0 0 1)": {"HSE06": 57, "DD-r²SCAN": 57, "r²SCAN": 50}}, "meV_per_%_of_strain_under_uniaxial_stress": {"[1 0 0]": {"HSE06": 24, "DD-r²SCAN": 24, "r²SCAN": 19}, "[1 1 0]": {"HSE06": -10, "DD-r²SCAN": -12, "r²SCAN": -10}, "[0 1 0]": {"HSE06": 36, "DD-r²SCAN": 37, "r²SCAN": 35}}}}, {"charge": -1, "net_spin_μB": 1, "structure_in_HSE06": {"point_group_within_0.04_Å": "m", "in_words": "One Al has 3 N at 1.87 to 1.89 Å, and lies 0.31 Å from a site of Si, which in the perfect crystal has 4 neighbours at a mean 1.73 Å. A site of N, which in the perfect crystal has 3 neighbours at a mean 1.73 Å, is empty, with 1 Al at 1.43 Å and 2 Si at 1.70 to 1.71 Å from its middle. The largest moments, in μB, are 0.26 on Si, 0.24 on Si and 0.11 on Al.", "nearest_atoms_Å": ["Al -0.11 -0.70 0.00", "Si -1.29 1.67 0.00", "Si 1.71 1.31 0.00", "N -0.96 -1.43 -1.50", "N -0.96 -1.43 1.50", "N 1.52 -1.66 0.00"]}, "Bader_charges_and_volumes_in_HSE06": "Al +2.40 e and 4.4 Å³", "elastic_dipole_eV": {"HSE06": [9.5, -4.7, 4.0, 0.0, 0.0, -0.3], "DD-r²SCAN": [9.9, -4.7, 4.5, 0.0, 0.0, -0.3], "r²SCAN": [9.6, -4.5, 4.3, 0.0, 0.0, -0.3]}, "relaxation_volume_Å3": {"HSE06": 1.8, "DD-r²SCAN": 1.9, "r²SCAN": 2.0}, "relaxation_volume_with_the_Fermi_level_at_the_conduction_band_Å3": {"HSE06": -0.4, "DD-r²SCAN": -0.4, "r²SCAN": -0.3}, "slopes_of_the_formation_energy": {"meV_per_%_of_biaxial_strain": {"(0 0 1)": {"HSE06": -31, "DD-r²SCAN": -33, "r²SCAN": -35}}, "meV_per_%_of_strain_under_uniaxial_stress": {"[1 0 0]": {"HSE06": -110, "DD-r²SCAN": -114, "r²SCAN": -110}, "[1 1 0]": {"HSE06": 45, "DD-r²SCAN": 46, "r²SCAN": 44}, "[0 1 0]": {"HSE06": 38, "DD-r²SCAN": 39, "r²SCAN": 36}}}}], "levels": [{"transition": "(+2/0)", "above_the_valence_band_eV": {"HSE06": 0.94, "DD-r²SCAN": 1.45, "r²SCAN": 0.31}, "growth_of_its_distance_from_the_valence_band_meV_per_GPa": {"HSE06": -31, "DD-r²SCAN": -30, "r²SCAN": -30}, "growth_of_its_distance_from_the_conduction_band_meV_per_GPa": {"HSE06": 45, "DD-r²SCAN": 44, "r²SCAN": 44}}, {"transition": "(0/-1)", "above_the_valence_band_eV": {"HSE06": 3.58, "DD-r²SCAN": 4.14, "r²SCAN": 2.91}, "growth_of_its_distance_from_the_valence_band_meV_per_GPa": {"HSE06": 13, "DD-r²SCAN": 13, "r²SCAN": 13}, "growth_of_its_distance_from_the_conduction_band_meV_per_GPa": {"HSE06": 1, "DD-r²SCAN": 1, "r²SCAN": 2}}], "agreement_of_the_methods": "Each of the defect's volumes and slopes has 3 methods. Of the 18 that aren't close to zero, they agree on every sign, and their range is a median 4% of the largest size. They agree on the order of the charges' volumes.", "series_in_HSE06": {"hydrostatic_pressure": {"volume_change_%": [-1.5, 0.0, 1.5], "pressure_GPa": [3.96, 0.0, -3.74], "band_gap_eV": [5.837, 5.784, 5.731], "charge_+2": {"change_in_formation_energy_meV": [225, 0, -236], "the_same_at_the_conduction_band_meV": [331, 0, -342], "mean_distance_from_Al_to_its_3_nearest_N_Å": [1.755, 1.762, 1.769], "mean_distance_from_an_empty_site_of_N_to_its_neighbours_Å": [2.405, 2.425, 2.445]}, "charge_0": {"change_in_formation_energy_meV": [-16, 0, -3], "mean_distance_from_Al_to_its_3_nearest_N_Å": [1.8, 1.806, 1.812], "mean_distance_from_an_empty_site_of_N_to_its_neighbours_Å": [1.664, 1.691, 1.718]}, "charge_-1": {"change_in_formation_energy_meV": [37, 0, -51], "mean_distance_from_Al_to_its_3_nearest_N_Å": [1.872, 1.881, 1.889], "mean_distance_from_an_empty_site_of_N_to_its_neighbours_Å": [1.591, 1.61, 1.63]}, "(+2/0)_above_the_valence_band_eV": [0.819, 0.94, 1.057], "(0/-1)_above_the_valence_band_eV": [3.632, 3.578, 3.53]}, "biaxial_strain_on_(0 0 1)": {"strain_%": [-2.0, -1.0, 0.0, 1.0, 2.0], "stress_GPa": [-12.24, -6.02, 0.0, 5.8, 11.34], "volume_change_per_unit_strain": 1.59, "band_gap_eV": [5.433, 5.61, 5.784, 5.918, 5.763], "rise_of_the_valence_top_beyond_its_mean_slope_meV": [2, 1, 0, 1, 4], "charge_+2": {"change_in_formation_energy_meV": [543, 306, 0, -366, -780], "the_same_at_the_conduction_band_meV": [-158, -42, 0, -97, -822], "mean_distance_from_Al_to_its_3_nearest_N_Å": [1.756, 1.758, 1.762, 1.766, 1.771], "mean_distance_from_an_empty_site_of_N_to_its_neighbours_Å": [2.376, 2.396, 2.425, 2.459, 2.495]}, "charge_0": {"change_in_formation_energy_meV": [-212, -81, 0, 33, 19], "mean_distance_from_Al_to_its_3_nearest_N_Å": [1.798, 1.802, 1.806, 1.81, 1.811], "mean_distance_from_an_empty_site_of_N_to_its_neighbours_Å": [1.618, 1.653, 1.691, 1.731, 1.776]}, "charge_-1": {"change_in_formation_energy_meV": [-11, 13, 0, -50, -140], "mean_distance_from_Al_to_its_3_nearest_N_Å": [1.863, 1.872, 1.881, 1.889, 1.895], "mean_distance_from_an_empty_site_of_N_to_its_neighbours_Å": [1.557, 1.583, 1.61, 1.64, 1.672]}, "(+2/0)_above_the_valence_band_eV": [0.563, 0.747, 0.94, 1.14, 1.34], "(0/-1)_above_the_valence_band_eV": [3.779, 3.673, 3.578, 3.495, 3.419]}, "uniaxial_stress_along_[1 0 0]_unless_another_is_named": {"strain_%": [-1.0, 0.0, 1.0], "stress_GPa": [-3.38, 0.0, 3.43], "volume_change_per_unit_strain": 0.46, "band_gap_eV": [5.732, 5.784, 5.831], "charge_+2": {"direction": ["[1 0 0]", null, "[1 1 0]"], "change_in_formation_energy_meV": [60, 0, -140], "the_same_at_the_conduction_band_meV": [-44, 0, -46], "mean_distance_from_Al_to_its_3_nearest_N_Å": [1.761, 1.762, 1.766], "mean_distance_from_an_empty_site_of_N_to_its_neighbours_Å": [2.412, 2.425, 2.436]}, "charge_0": {"direction": ["[0 1 0]", null, "[1 1 0]"], "change_in_formation_energy_meV": [-42, 0, -16], "mean_distance_from_Al_to_its_3_nearest_N_Å": [1.807, 1.806, 1.805], "mean_distance_from_an_empty_site_of_N_to_its_neighbours_Å": [1.68, 1.691, 1.703]}, "charge_-1": {"direction": ["[1 1 0]", null, "[1 0 0]"], "change_in_formation_energy_meV": [-55, 0, -116], "mean_distance_from_Al_to_its_3_nearest_N_Å": [1.879, 1.881, 1.885], "mean_distance_from_an_empty_site_of_N_to_its_neighbours_Å": [1.602, 1.61, 1.62]}, "(+2/0)_above_the_valence_band_eV": [0.889, 0.94, 1.002], "(0/-1)_above_the_valence_band_eV": [3.565, 3.578, 3.478]}}, "run_times": ["HSE06 relaxation and search for lower states of the perfect supercell, in the DFT code (168 atoms): 25 s on one H200.", "HSE06 relaxation and search for lower states, in the DFT code, 3 runs (167 atoms): 23 to 34 s each on one H100.", "HSE06 relaxations and searches for lower states under strain of the perfect supercell, in the DFT code, 4 runs (168 atoms): 36 to 72 s each on one H200.", "HSE06 relaxations and searches for lower states under strain of the perfect supercell, in the DFT code (168 atoms): 38 s on one H100.", "HSE06 relaxations and searches for lower states under strain, in the DFT code, 3 runs (167 atoms): 127 to 153 s each on one H100.", "DD-r²SCAN relaxation and search for lower states of the perfect supercell, in the DFT code (168 atoms): 33 s on one H100.", "DD-r²SCAN relaxation and search for lower states, in the DFT code, 3 runs (167 atoms): 32 to 38 s each on one H100.", "r²SCAN relaxation and search for lower states of the perfect supercell, in the DFT code (168 atoms): 95 s on 8 vCPUs (AMD EPYC).", "r²SCAN relaxation and search for lower states, in the DFT code, 3 runs (167 atoms): 185 to 400 s each on 8 vCPUs (AMD EPYC, Intel Xeon)."]}